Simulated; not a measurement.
{"series": "Adsorption of the hydrides of C, N, O and F on graphite(0001)", "what_changes": "the element", "about": "These values are gathered from the members' own records, and the series may have further members that aren't given here. A pair of members is compared in the methods that have both. The methods disagree on it if two put it in opposite orders, each by more than any stated margin, and it's otherwise too close to tell if one is within that margin. Signs are counted likewise. A percentage is null where the mean size is within the margin. Agreement between methods doesn't show that they're right.", "quantities": [{"quantity": "adsorption energy, in eV", "methods_and_checks": ["Plane-wave PAW DFT, with one adsorbate in a periodic slab's cell. A learned potential proposed the poses, r²SCAN+rVV10 relaxed the best, and the other functionals took its lowest structure, which they relaxed again on metals and left as it was elsewhere, so another form may be lower in them. Each value is for the lowest structure found in which the adsorbate stays whole, counted from the clean slab and the free adsorbate, and is negative for binding. A member that reacted in every start, or in effect in its lowest structure, is missing. Reactions weren't searched for and no barrier was calculated, so a member with no remark on a lower product may be only metastable too. Members can also differ in their cell, as each one's coverage shows, and unlike surfaces in their slab's thickness and in how fully they're ended."], "members": [{"member": "CH4", "note": "0.8 per nm²; no bond to the surface", "r²SCAN+rVV10": -0.15, "rev-vdW-DF2": -0.14, "RPBE-D3": -0.15}, {"member": "NH3", "note": "0.8 per nm²; no bond to the surface", "r²SCAN+rVV10": -0.15, "rev-vdW-DF2": -0.13, "RPBE-D3": -0.15}, {"member": "H2O", "note": "0.8 per nm²; no bond to the surface", "r²SCAN+rVV10": -0.14, "rev-vdW-DF2": -0.12, "RPBE-D3": -0.13}, {"member": "HF", "note": "0.8 per nm²; no bond to the surface; its class is unchecked against measurements", "r²SCAN+rVV10": -0.15, "rev-vdW-DF2": -0.13, "RPBE-D3": -0.16}], "agreement": {"margin": 0.05, "all methods": {"on_each_member's_sign": {"agree": 4, "disagree": 0}, "on_each_pair's_order": {"agree": 0, "disagree": 0, "too_close_to_tell": 6}}, "rev-vdW-DF2 against r²SCAN+rVV10": {"on_each_member's_sign": {"agree": 4, "disagree": 0}, "on_each_pair's_order": {"agree": 0, "disagree": 0, "too_close_to_tell": 6}, "mean_difference": 0.0175, "mean_absolute_difference_as_percent_of_the_mean_size": 11.9, "mean_absolute_difference_in_changes_between_members_as_percent_of_their_mean_size": null}, "RPBE-D3 against r²SCAN+rVV10": {"on_each_member's_sign": {"agree": 4, "disagree": 0}, "on_each_pair's_order": {"agree": 0, "disagree": 0, "too_close_to_tell": 6}, "mean_difference": 0.0, "mean_absolute_difference_as_percent_of_the_mean_size": 3.4, "mean_absolute_difference_in_changes_between_members_as_percent_of_their_mean_size": null}}}]}